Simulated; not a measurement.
{"material": "I-4 ZnGa₂Te₄(100) on Fm-3m GeTe(100)", "family": "junctions of semiconductors and insulators", "design": {"substrate": "GeTe Fm-3m", "film": "ZnGa2Te4", "fit": 1}, "method": "One abrupt interface between two stoichiometric slabs in vacuum, at 0 K, with the film strained to the substrate. Indices are on the axes of each space group's standard setting. Each crystal was relaxed beforehand in r²SCAN+rVV10 in VASP. The learned potential PET-MAD ranked its faces and endings, and with D3 chose the arrangement, and but for magnetic metals and some other magnets set the film's thinning and inner displacements and each slab's far face, which DFT holds as they are. r²SCAN+rVV10 in our DFT code (PAW, 480 eV, dipole correction) relaxed up to 6 Å on each side of the interface, and the same atoms of each slab alone, for up to three pairs of endings. The values are those of the pair with the highest work of separation less the cost of its two cuts, which is the potential's less what the bare slabs gain in DFT. Band edges are those of the unstrained bulk crystals in HSE06, plus any spin–orbit shift from r²SCAN in VASP, lined up by the atoms' potentials in each slab's middle, and followed to the interface along any field there.", "check_against_measurements": {"summary": "The valence offsets were compared with published measurements on 103 pairs, whatever face was measured, and the conduction offsets on 40, many of them derived from measured gaps. They were 0.91 and 0.93 eV off (root mean square). Half of the valence offsets were within 0.38 eV, but 19 missed by over 1 eV, and the worst by 3.9 eV. Sorted afterwards, those with a face that is said to be made neutral by a partly filled plane, or with a warning of a field, did no better than predicting no change, and those with a gap of over 6 eV were about 1.2 eV off. The work and the dipole are unchecked. About a fifth of the library was added after this comparison: most of its magnets, ordered alloys and semimetals, every crystal of over 24 atoms, and those with Pr, Nd or a noble gas.", "properties": {"valence offset": {"bar": "missed, with a mean error in a change of 0.92 eV, against a bar of 0.35 and 1.76 for predicting no change", "least_change_taken_as_resolved": "0.95 eV"}, "conduction offset": {"bar": "missed, with a mean error in a change of 0.70 eV, against a bar of 0.35 and 1.42 for predicting no change", "least_change_taken_as_resolved": "0.95 eV"}}}, "known_limit": "Our DFT code often warns that a k-mesh, which is shifted off Γ, lacks the crystal's symmetry. For 107 bulk crystals with that warning, the HSE06 gaps were within 0.1 eV of VASP's. Its effect on the slabs is untested.", "warnings": ["Spin–orbit coupling may close or invert GeTe's gap, which these edges don't allow for, so they may be out by a few tenths of an eV.", "Nothing tests how far the two crystals would react in time, or whether this interface could be grown. Other faces, endings or oxygen contents can give very different values."], "caution": "Some of these results are doubtful; see the notes after them.", "substrate": {"formula": "GeTe", "space_group": "Fm-3m", "lattice_lengths_A": [5.945, 5.945, 5.945], "face": "(100)", "cells_in_the_ending": 1, "outer_planes_before_relaxing": "GeTe, GeTe at 3.0 Å", "on_the_relaxed_bare_face": "each element's outermost atom lies at a depth of 0.0 Å for Te and 0.2 Å for Ge", "hse06_gap_eV": 0.28, "r2scan_rvv10_gap_without_spin_orbit_coupling_eV": 0.12, "spin_orbit_coupling_included": true, "bare_ionisation_energy_eV": 4.32, "bare_electron_affinity_eV": 4.04}, "film": {"formula": "ZnGa2Te4", "space_group": "I-4", "lattice_lengths_A": [5.977, 5.977, 11.822], "face": "(100)", "cells_in_the_ending": 1, "outer_planes_before_relaxing": "Te₂, ZnGa₂ at 1.6 Å, Te₄ at 3.1 Å (the cut goes through a plane of Te₄, and leaves it partly filled, with Te₂)", "on_the_relaxed_bare_face": "each element's outermost atom lies at a depth of 0.0 Å for Te, 1.5 Å for Ga and 2.0 Å for Zn", "note": "The lattice lengths are the unstrained crystal's, and the bare levels the strained film's.", "hse06_gap_eV": 1.54, "r2scan_rvv10_gap_without_spin_orbit_coupling_eV": 1.39, "spin_orbit_coupling_included": true, "bare_ionisation_energy_eV": 5.7, "bare_electron_affinity_eV": 4.16}, "fit": "1 cell of ZnGa₂Te₄(100) on 4 of GeTe(100), with [010] along [001], in 70.7 Å² and 120 atoms; the film is strained by +0.6% and −0.5% in the plane and +0.1% along its normal", "values": {"valence_offset_eV": -0.43, "conduction_offset_eV": 0.83, "work_of_separation_J_per_m2": 0.3, "shortest_distance_across_A": 2.67, "interface_dipole_eV": 0.95, "alignment": "straddling (type I), with the lower conduction edge in GeTe and the higher valence edge in GeTe"}, "standard_errors": {}, "definitions": {"valence_offset_eV": "The film's valence edge less the substrate's.", "conduction_offset_eV": "The film's conduction edge less the substrate's.", "work_of_separation_J_per_m2": "The energy to part the interface into two relaxed slabs, with the film still strained.", "shortest_distance_across_A": "The shortest distance between an atom of the substrate and one of the film.", "interface_dipole_eV": "How far joining raises the film's levels against the substrate's, from where a common vacuum level puts them."}, "search": ["the learned potential PET-MAD, with D3's dispersion, relaxed 32 placings, and has a work of separation of 0.30 J/m² for this one", "GeTe ends, before relaxing and in one cell of its face, in GeTe, GeTe at 3.0 Å", "ZnGa₂Te₄ ends, before relaxing and in one cell of its face, in Te₂, ZnGa₂ at 1.6 Å, Te₄ at 3.1 Å (the cut goes through a plane of Te₄, and leaves it partly filled, with Te₂)"], "other_endings": [], "bonding": "shortest distance across 2.67 Å (Ga–Ge, the film's atom first); contacts within 1.17 times their covalent radii and 0.7 Å of both atoms' shortest: Ga–Ge 1.4 per nm² at 2.67 Å, Te–Ge 2.8 per nm² at 2.74–2.79 Å", "structure": {"cell_A": [[4.204, 4.204, 0.0], [-8.407, 8.407, 0.0], [0.0, 0.0, 60.48]], "symbols": "Ge Te Ge Te Ge Te Ge Te Ge Te Ge Te Ge Te Ge Te Ge Te Ge Te Ge Te Ge Te Ge Te Ge Te Ge Te Ge Te Ge Te Ge Te Ge Te Ge Te Ge Te Ge Te Ge Te Ge Te Ge Te Ge Te Ge Te Ge Te Ge Te Ge Te Ge Te Ge Te Te Te Zn Ga Ga Te Te Te Te Zn Ga Ga Te Te Te Te Zn Ga Ga Te Te Te Te Zn Ga Ga Te Te Te Te Zn Ga Ga Te Te Te Te Zn Ga Ga Te Te Te Te Zn Ga Ga Te Te Te Te Zn Ga Ga Te Te", "substrate_atoms": 64, "positions_from_the_learned_potential_A": [[-2.1, 6.47, 6.71], [0.0, 8.29, 6.54], [-4.21, 4.3, 9.37], [-2.1, 6.2, 9.49], [-2.1, 6.31, 12.51], [-4.2, 4.2, 12.51], [0.0, 8.41, 15.49], [-2.1, 6.31, 15.49], [-2.1, 6.31, 18.46], [0.0, 8.41, 18.46], [0.0, 8.41, 21.43], [-2.1, 6.31, 21.43], [-2.31, 6.31, 24.62], [-4.19, 4.19, 24.48], [-0.39, 8.41, 27.28], [-2.22, 6.35, 27.45], [-6.3, 6.47, 6.71], [-4.2, 8.29, 6.54], [-4.21, 8.5, 9.37], [-2.1, 10.41, 9.49], [-2.1, 10.51, 12.51], [-4.2, 8.41, 12.51], [-4.2, 8.41, 15.49], [-2.1, 10.51, 15.49], [-2.1, 10.51, 18.46], [-4.2, 8.41, 18.46], [-4.2, 8.41, 21.43], [-2.1, 10.51, 21.43], [-2.41, 10.43, 24.63], [-4.22, 8.37, 24.34], [-4.41, 8.94, 28.59], [-2.29, 10.4, 27.47], [2.1, 2.27, 6.71], [-4.2, 12.49, 6.54], [-0.0, 0.09, 9.37], [-6.3, 10.41, 9.49], [2.1, 2.1, 12.51], [0.0, 0.0, 12.51], [0.0, 0.0, 15.49], [2.1, 2.1, 15.49], [2.1, 2.1, 18.46], [0.0, 0.0, 18.46], [0.0, 0.0, 21.43], [2.1, 2.1, 21.43], [2.1, 2.15, 24.53], [-4.19, 12.59, 24.32], [-0.04, 0.35, 27.41], [2.16, 2.18, 27.34], [-2.1, 2.27, 6.71], [0.0, 4.08, 6.54], [-0.0, 4.3, 9.37], [2.1, 6.2, 9.49], [2.1, 6.31, 12.51], [0.0, 4.2, 12.51], [-0.0, 4.2, 15.49], [2.1, 6.31, 15.49], [2.1, 6.31, 18.46], [-0.0, 4.2, 18.46], [-0.0, 4.2, 21.43], [2.1, 6.31, 21.43], [1.99, 6.31, 24.57], [0.08, 4.21, 24.34], [-0.35, 4.35, 27.34], [-2.06, 2.2, 27.39], [-4.21, 8.56, 53.94], [0.01, 8.36, 53.85], [-5.69, 8.39, 51.92], [-2.67, 4.31, 51.85], [-2.17, 8.49, 52.43], [2.15, 6.21, 50.86], [2.11, 2.29, 50.82], [-2.21, 6.48, 50.59], [-6.16, 6.24, 50.58], [0.04, 6.34, 49.22], [-4.19, 10.57, 49.22], [0.02, 2.15, 49.21], [-4.19, 8.33, 47.82], [-4.19, 4.39, 47.81], [4.07, 4.25, 47.63], [0.14, 4.26, 47.62], [-6.29, 8.46, 46.23], [-2.09, 4.26, 46.23], [-2.09, 8.46, 46.22], [2.12, 6.23, 44.83], [2.11, 2.29, 44.81], [-2.23, 6.35, 44.64], [-6.17, 6.36, 44.63], [0.01, 6.36, 43.24], [-4.19, 10.56, 43.23], [0.01, 2.15, 43.23], [-4.19, 8.33, 41.84], [-4.19, 4.39, 41.82], [4.07, 4.25, 41.65], [0.14, 4.26, 41.64], [-6.29, 8.46, 40.24], [-2.09, 4.26, 40.24], [-2.09, 8.46, 40.23], [2.12, 6.23, 38.85], [2.11, 2.29, 38.83], [-2.23, 6.35, 38.66], [-6.17, 6.36, 38.65], [0.01, 6.36, 37.25], [-4.19, 10.56, 37.25], [0.01, 2.15, 37.24], [-4.19, 8.33, 35.85], [-4.19, 4.39, 35.84], [4.07, 4.25, 35.66], [0.14, 4.26, 35.65], [-6.3, 8.36, 34.18], [-2.1, 4.33, 34.3], [-2.11, 8.52, 34.25], [-1.97, 2.07, 33.03], [-6.11, 10.68, 32.94], [-2.33, 6.4, 32.66], [-6.25, 6.26, 32.51], [0.02, 6.0, 31.79], [-4.37, 10.27, 30.93], [0.13, 2.25, 31.45], [-7.82, 8.52, 30.06], [0.56, 4.32, 29.97]], "relaxed_positions_A": [[-2.1, 6.47, 6.71], [0.0, 8.29, 6.54], [-4.21, 4.3, 9.37], [-2.1, 6.2, 9.49], [-2.1, 6.31, 12.51], [-4.2, 4.2, 12.51], [0.0, 8.41, 15.49], [-2.1, 6.31, 15.49], [-2.1, 6.31, 18.46], [0.0, 8.41, 18.46], [0.0, 8.41, 21.43], [-2.1, 6.31, 21.43], [-2.23, 6.19, 24.61], [-4.22, 4.15, 24.45], [-0.4, 8.36, 27.24], [-2.23, 6.25, 27.42], [-6.3, 6.47, 6.71], [-4.2, 8.29, 6.54], [-4.21, 8.5, 9.37], [-2.1, 10.41, 9.49], [-2.1, 10.51, 12.51], [-4.2, 8.41, 12.51], [-4.2, 8.41, 15.49], [-2.1, 10.51, 15.49], [-2.1, 10.51, 18.46], [-4.2, 8.41, 18.46], [-4.2, 8.41, 21.43], [-2.1, 10.51, 21.43], [-2.37, 10.36, 24.66], [-4.22, 8.33, 24.37], [-4.4, 8.91, 28.66], [-2.28, 10.34, 27.47], [2.1, 2.27, 6.71], [-4.2, 12.49, 6.54], [-0.0, 0.09, 9.37], [-6.3, 10.41, 9.49], [2.1, 2.1, 12.51], [0.0, 0.0, 12.51], [0.0, 0.0, 15.49], [2.1, 2.1, 15.49], [2.1, 2.1, 18.46], [0.0, 0.0, 18.46], [0.0, 0.0, 21.43], [2.1, 2.1, 21.43], [2.18, 2.02, 24.58], [-4.17, 12.61, 24.32], [-0.07, 0.26, 27.42], [2.21, 2.17, 27.38], [-2.1, 2.27, 6.71], [0.0, 4.08, 6.54], [-0.0, 4.3, 9.37], [2.1, 6.2, 9.49], [2.1, 6.31, 12.51], [0.0, 4.2, 12.51], [0.0, 4.2, 15.49], [2.1, 6.31, 15.49], [2.1, 6.31, 18.46], [0.0, 4.2, 18.46], [0.0, 4.2, 21.43], [2.1, 6.31, 21.43], [2.07, 6.33, 24.59], [0.06, 4.19, 24.34], [-0.28, 4.33, 27.35], [-2.05, 2.18, 27.4], [-4.22, 8.57, 53.96], [0.0, 8.37, 53.87], [-5.69, 8.41, 51.94], [-2.68, 4.32, 51.87], [-2.18, 8.5, 52.45], [2.14, 6.22, 50.88], [2.1, 2.3, 50.85], [-2.22, 6.49, 50.61], [-6.17, 6.25, 50.61], [0.03, 6.35, 49.24], [-4.2, 10.58, 49.24], [0.02, 2.17, 49.23], [-4.19, 8.34, 47.85], [-4.2, 4.4, 47.83], [4.06, 4.26, 47.66], [0.13, 4.27, 47.64], [-6.3, 8.47, 46.25], [-2.1, 4.27, 46.25], [-2.1, 8.47, 46.24], [2.11, 6.24, 44.85], [2.11, 2.3, 44.83], [-2.24, 6.36, 44.66], [-6.18, 6.37, 44.65], [0.0, 6.37, 43.26], [-4.2, 10.57, 43.25], [-0.0, 2.17, 43.25], [-4.19, 8.34, 41.86], [-4.2, 4.4, 41.84], [4.06, 4.26, 41.67], [0.13, 4.27, 41.66], [-6.3, 8.47, 40.27], [-2.1, 4.27, 40.26], [-2.1, 8.47, 40.26], [2.11, 6.24, 38.87], [2.11, 2.3, 38.85], [-2.24, 6.36, 38.68], [-6.18, 6.37, 38.67], [0.0, 6.37, 37.27], [-4.2, 10.57, 37.27], [-0.0, 2.17, 37.26], [-4.19, 8.34, 35.88], [-4.2, 4.4, 35.86], [4.06, 4.26, 35.69], [0.13, 4.27, 35.67], [-6.3, 8.38, 34.2], [-2.12, 4.35, 34.33], [-2.11, 8.54, 34.27], [-1.99, 2.09, 33.07], [-6.12, 10.68, 32.94], [-2.35, 6.41, 32.68], [-6.23, 6.27, 32.54], [0.0, 6.03, 31.82], [-4.33, 10.28, 30.95], [0.1, 2.27, 31.49], [-7.84, 8.56, 30.08], [0.57, 4.34, 30.01]], "largest_force_eV_per_A": 0.079}, "notes_on_the_results": {"warnings": ["ZnGa₂Te₄'s bare levels, and so the dipole, are those of its partly filled plane, and may be far from a real surface's. So may the line-up, where the crystals hardly bond.", "The joined cell has next to no gap in r²SCAN, so the offsets depend on how the states there are filled.", "The joined cell has rearranged, moving an atom of Ge in GeTe by 1.4 Å, and another search could end elsewhere."]}, "run_times": ["structure search with the learned potential PET-MAD and D3 (120 atoms): 194 s on 16 vCPUs (AMD EPYC).", "r²SCAN+rVV10 potentials and edges of a bulk crystal in our DFT code, 2 runs (2 to 7 atoms): 3 to 7 s each on 16 vCPUs (AMD EPYC).", "HSE06 band edges of a bulk crystal in our DFT code, 2 runs (2 to 7 atoms): 5 to 13 s each on 16 vCPUs (AMD EPYC).", "r²SCAN+rVV10 relaxation of a slab in our DFT code, 3 runs (56 to 120 atoms): 116 to 786 s each on 16 vCPUs (AMD EPYC).", "r²SCAN+rVV10 single point of a slab in our DFT code, 3 runs (56 to 120 atoms): 38 to 225 s each on 16 vCPUs (AMD EPYC, Intel Xeon)."]}